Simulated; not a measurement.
{"formula": "Ba2YO3Br", "space_group": "P4/nmm", "property": "band gap", "method": {"name": "HSE06, without phonons or spin–orbit coupling, but for the values that name the coupling", "program": "dft", "known_error": "In our tests on crystals other than halides to which it gave 4 to 6 eV, HSE06 missed 14 measured band gaps by 0.4 eV on average, nearly always too narrow, and 28 edges of absorption by as much, either way."}, "structure": {"origin_choice": 2, "cell": {"a": 4.42, "c": 15.29}, "sites": [["Ba", "2c", 0.25, 0.25, 0.092], ["Ba", "2c", 0.25, 0.25, 0.3411], ["Y", "2c", 0.25, 0.25, 0.7888], ["O", "2c", 0.25, 0.25, 0.9289], ["O", "4f", 0.75, 0.25, 0.233], ["Br", "2c", 0.25, 0.25, 0.5769]], "relaxed_in": "r²SCAN", "starting_structure": "a guess, made by putting other elements into another crystal's structure, and relaxing or resizing it with learned potentials"}, "values": {"band_gap_eV": 4.96, "gap_type": "direct", "valence_top_at": "Γ", "conduction_bottom_at": "Γ", "least_direct_gap_eV": 4.96, "band_gap_with_spin_orbit_eV": 4.92}, "ground_state": {"method": "r²SCAN", "program": "dft", "energy_above_hull_meV_per_atom": 0, "band_gap_eV": 3.94, "magnetic_order": "none"}, "notes_on_the_results": {"notes": ["The gap with spin–orbit coupling is HSE06's, less the 0.04 eV that the coupling takes from the gap in r²SCAN on this structure."]}, "run_times": {"this_property": ["HSE06 single point with band energies (14 atoms, 18 k-points, bands at 5 k-points): 10 s on 16 vCPUs (AMD EPYC).", "r²SCAN+SOC single point with band energies (14 atoms, 32 k-points, with a search for the band edges over many further k-points): 11 s on 16 vCPUs (Intel Xeon).", "Together these used 5.6 vCPU-minutes.", "Of these, the runs added for a study of the band edges with spin–orbit coupling (methods run: r²SCAN+SOC) used 2.9 vCPU-minutes.", "A calculation may also rest on runs that weren't added for it."]}}